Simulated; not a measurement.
{"series": "Pairs of Te on a site of Si with a defect on a site of Si in silicon, at the charge 0", "what_changes": "the partner", "about": "These values are gathered from the members' own records, and the series may have further members that aren't given here. A pair of members is compared in the methods that have both. The methods disagree on it if two put it in opposite orders, each by more than any stated margin, and it's otherwise too close to tell if one is within that margin. Signs are counted likewise. A percentage is null where the mean size is within the margin. Agreement between methods doesn't show that they're right.", "quantities": [{"quantity": "the relaxation volume, in Å³", "methods_and_checks": ["Plane-wave PAW DFT, from supercells' stresses, with each method on its own lattice. Against measurements, and as a share of their mean size, HSE06 missed the volumes of 12 dopants in Si, Ge, GaAs and diamond by 20% on average, the pressure shifts of 16 levels in Si, Ge, GaAs and InP by 19%, and the traceless dipoles of 6 defects in Si and diamond by 26%, with every clear sign right. Most of those levels' shifts are largely the band's own. No other host was checked, and so no oxide or nitride."], "members": [{"member": "Al on a site of Si", "HSE06": 15.9, "DD-r²SCAN": 16.2, "r²SCAN": 16.3}, {"member": "Au on a site of Si", "HSE06": 16.2, "DD-r²SCAN": 16.2, "r²SCAN": 16.5}, {"member": "B on a site of Si", "HSE06": -5.2, "DD-r²SCAN": -4.5, "r²SCAN": -4.5}, {"member": "Bi on a site of Si", "HSE06": 24.6, "DD-r²SCAN": 25.4, "r²SCAN": 25.6}, {"member": "C on a site of Si", "HSE06": -7.6, "DD-r²SCAN": -7.1, "r²SCAN": -7.0}, {"member": "Ga on a site of Si", "HSE06": 14.3, "DD-r²SCAN": 14.2, "r²SCAN": 14.3}, {"member": "In on a site of Si", "HSE06": 22.4, "DD-r²SCAN": 22.7, "r²SCAN": 22.8}, {"member": "Pt on a site of Si", "HSE06": 10.8, "DD-r²SCAN": 11.1, "r²SCAN": 11.5}, {"member": "S on a site of Si", "HSE06": 9.8, "DD-r²SCAN": 10.3, "r²SCAN": 10.4}, {"member": "Sb on a site of Si", "HSE06": 21.6, "DD-r²SCAN": 22.4, "r²SCAN": 22.5}, {"member": "Se on a site of Si", "HSE06": 15.2, "DD-r²SCAN": 15.8, "r²SCAN": 15.9}, {"member": "Sn on a site of Si", "HSE06": 21.2, "DD-r²SCAN": 21.6, "r²SCAN": 21.8}, {"member": "Te on a site of Si", "HSE06": 22.0, "DD-r²SCAN": 22.9, "r²SCAN": 23.1}, {"member": "Zn on a site of Si", "HSE06": 14.2, "DD-r²SCAN": 13.7, "r²SCAN": 13.7}, {"member": "a vacancy of Si", "HSE06": -4.1, "DD-r²SCAN": -2.9, "r²SCAN": -2.9}], "agreement": {"margin": 0.7, "all methods": {"on_each_member's_sign": {"agree": 15, "disagree": 0}, "on_each_pair's_order": {"agree": 97, "disagree": 0, "too_close_to_tell": 8}}, "DD-r²SCAN against HSE06": {"on_each_member's_sign": {"agree": 15, "disagree": 0}, "on_each_pair's_order": {"agree": 97, "disagree": 0, "too_close_to_tell": 8}, "mean_difference": 0.447, "mean_absolute_difference_as_percent_of_the_mean_size": 3.5, "mean_absolute_difference_in_changes_between_members_as_percent_of_their_mean_size": 4.3}, "r²SCAN against HSE06": {"on_each_member's_sign": {"agree": 15, "disagree": 0}, "on_each_pair's_order": {"agree": 97, "disagree": 0, "too_close_to_tell": 8}, "mean_difference": 0.58, "mean_absolute_difference_as_percent_of_the_mean_size": 4.3, "mean_absolute_difference_in_changes_between_members_as_percent_of_their_mean_size": 4.2}}}]}